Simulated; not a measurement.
{"capacitor": "A film of wurtzite AlN (0001), 8 cation planes thick, at the polar bulk's lattice, between W(110) electrodes, polarised upwards, with one N vacancy in the layer of cation plane 2", "model": "It's a periodic stack at 0 K, which starts as one domain with abrupt, coherent interfaces, though the search may move their outermost anions. One slab of the electrode joins the film's top to the next image's bottom, which shorts the capacitor. The cell's area is 41.6 Å², each plane has 5 of the film's cations, and the electrodes are strained onto it. Unless a change is named, the film starts stoichiometric, in whole bilayers. Polarisation is counted from the flat, layered form's, so it points to the metal-polar face.", "method": "Plane-wave PAW DFT in VASP 6.6.1 at 520 eV, with 4 irreducible k-points, Gaussian smearing of 0.15 eV and no spin. For each face the learned potential PET-MAD proposed structures, from a basin-hopping search of the registry and the outermost atoms' places, at one orientation of the electrode. Where it found several low ones, they were ranked by three DFT steps each, in a film of 6 cation planes whose middle was held as in the bulk. The whole stack's atoms and its third cell vector were then relaxed in r²SCAN+rVV10, with PET-MAD proposing the steps. Every other method is a single point on that structure. In that relaxed stack PET-MAD tried 5 anions to take. After three DFT steps its best starts had 0.00 eV, 0.15 eV and 0.00 eV (from the unrelaxed site) over the one that was relaxed in r²SCAN+rVV10, as a neutral cell. The defect repeats every 42 Å² (2.4×10¹⁴ cm⁻²), with its nearest image 5.4 Å away. A defect can trade electrons with the electrodes, and a charged one is then a sheet of charge, which can cost more than a dilute one would. The N goes to N₂ at 0 K, with no zero-point energy or correction of the molecule's binding. Where atoms took each other's sites, the defect is given where it ended. The emptied site is carried with the cation planes beside it. The bands' shifts are those of the electrostatic potential at the cations. A barrier is the distance from the Fermi level to the film's band edge, extrapolated to its outermost cations along the straight line of the electrostatic potential at its middle's atoms, whose slope is the field. In a polar (001) fluorite that line is fitted with a tail from each face, which falls to 31% a plane, so its field is the one that the middle would have without the faces' distortions. r²SCAN+rVV10's edges are those of a crystal that repeats the film's middle, on a Γ-centred mesh and without spin–orbit coupling. A layer's offset is null where it lacks a fifth or more of the bulk's anions.", "known_errors": "These energies have no measured values to be checked against. Faces of nearly the same energy can have very different barriers, and the search can miss a lower one. Between HfO₂, Hf₀.₅Zr₀.₅O₂ and ZrO₂ on one electrode, beyond the usual shift between those films, 30% of the barriers differed by over 0.25 eV (14% of their mean), and the worst by 2.5 eV, which can reverse the change on switching. So such a difference may come from the face that was found, and not from the film or electrode.", "numerical_checks": "The relaxation took 9 DFT points, and left a largest force of 0.026 eV/Å. A single point with spin ended with no moment over 0.05 µB.", "the_film's_bulk": {"lattice": "stress-free", "atoms_in_its_cell": 4, "that_cell's_r²SCAN+rVV10_edges_A": [3.101, 3.101, 4.968], "angles_deg": [90.0, 90.0, 120.0], "gaps_eV": {"r²SCAN+rVV10": 4.93, "PBEsol": 4.22, "LDA": 4.32, "RPBE": 4.34, "TASK": 6.01, "HSE06": 5.67}, "the_polar_phase's_r²SCAN+rVV10_polarisation_across_the_film_uC_per_cm2": 135.2, "its_PBEsol_optical_permittivity": 4.7}, "the_electrodes": {"crystal": "bcc W", "face": "W(110)", "r²SCAN+rVV10_bulk_a_b_c_A": [3.153, 3.153, 3.153], "principal_strains_to_fit_the_film_percent": [0.4, -1.7], "atomic_planes": 5, "atoms_in_its_first_plane": {"W": 6}}, "energy_to_make_it_eV": {"r²SCAN+rVV10": 5.21, "PBEsol": 4.68, "LDA": 5.18, "RPBE": 4.05, "the_methods_agree_in_sign": "yes", "PBEsol_on_a_finer_k-mesh": 4.65}, "without_the_defect": {"outcome": "It stays polar, with 102% of the bulk's polarisation across its middle.", "r²SCAN+rVV10_barriers_at_the_bottom_and_top_eV": {"for_electrons": [2.1, 2.96], "for_holes": [2.85, 1.99]}, "r²SCAN+rVV10_upward_field_MV_per_cm": 4.9}, "r²SCAN+rVV10_surroundings": {"the_emptied_site": {"height_above_the_bottom_cation_plane_A": 2.01, "its_nearest_atoms_before_A": "Al 1.87; Al 1.88; Al 1.88; Al 1.90; N 2.97; N 2.99", "and_after_A": "Al 1.83; Al 1.85; Al 1.86; Al 2.38; N 2.90; N 2.91"}, "electrons_that_the_electrode's_own_atoms_gain_at_the_bottom_and_top_by_Bader": [0.53, 0.01], "cation_planes_from_the_bottom": {"height_A": [0.0, 2.57, 5.06, 7.55, 10.04, 12.53, 15.02, 17.56], "cations'_offset_above_their_layer's_anions_A": [0.45, null, 0.6, 0.61, 0.6, 0.6, 0.61, 0.64], "that_offset_in_the_bulk_A": [0.59, 0.59, 0.59, 0.59, 0.59, 0.59, 0.59, 0.59], "states_at_the_Fermi_level_per_eV_and_cation": [0.0097, 0.0016, 0.00014, 1.7e-05, 3.8e-05, 0.00049, 0.0035, 0.019], "cations'_mean_Bader_charge_e": [2.37, 2.08, 2.39, 2.4, 2.39, 2.4, 2.39, 2.19], "that_offset_without_the_defect_A": [0.6, 0.6, 0.6, 0.6, 0.6, 0.6, 0.6, 0.64], "the_defect's_shift_of_the_bands_against_the_Fermi_level_eV": [-0.03, -0.57, -0.27, -0.21, -0.17, -0.12, -0.07, -0.03]}}, "r²SCAN+rVV10_structure": {"formula": "N39Al40W30", "cell_A": [[0.0, 5.371, 0.0], [-7.752, 2.685, 0.0], [4.2, -0.734, 31.615]], "only_these_atoms_are_printed": "those within 4.5 Å of the defect", "the_emptied_site_x_y_z_A": [-3.05, 5.37, 2.01], "atoms_x_y_z_A": "N -6.15 3.50 -0.60; N -7.65 6.28 -0.57; N -3.06 3.53 -0.54; Al -3.03 5.36 -0.37; N -4.61 6.21 -0.30; N -1.50 0.94 -0.25; Al -6.14 5.32 0.07; Al -1.48 2.72 0.07; Al -7.71 2.68 0.10; Al -4.59 2.62 0.12; N -6.16 5.34 1.98; N -1.51 2.75 1.98; N -4.58 2.70 2.00; N -7.69 2.68 2.00; Al -1.52 0.92 2.52; Al -4.58 6.25 2.55; Al -3.05 3.63 2.59; Al -6.15 3.58 2.60; Al -7.69 6.27 2.60; N -1.50 0.91 4.43; N -4.60 6.27 4.45; N -3.05 3.60 4.47; N -7.69 6.27 4.47; N -6.15 3.59 4.48; Al -3.04 5.39 5.05; Al -4.60 2.69 5.06; Al -7.70 2.70 5.06; Al -1.49 2.69 5.06; Al -6.14 5.38 5.07"}, "run_times": ["r²SCAN+rVV10 relaxation of the film's bulk crystal in VASP (4 atoms): 126 s on 32 vCPUs (AMD EPYC).", "r²SCAN+rVV10, PBEsol, LDA, RPBE, TASK band edges of the film's bulk crystal in VASP (4 atoms): 22 s on 32 vCPUs (AMD EPYC).", "HSE06 band edges of the film's bulk crystal in VASP (4 atoms): 49 s on 32 vCPUs (AMD EPYC).", "r²SCAN+rVV10 Berry phases and PBEsol optical permittivity of the film's bulk crystal in VASP (4 atoms): 206 s on 32 vCPUs (Intel Xeon).", "r²SCAN+rVV10 relaxation of an electrode's bulk crystal in VASP (2 atoms): 181 s on 16 vCPUs (AMD EPYC).", "r²SCAN+rVV10 relaxation and single points of a molecule in VASP (2 atoms): 178 s on 16 vCPUs (AMD EPYC).", "search for an interface's structure with the learned potential PET-MAD, 2 runs (70 atoms): 267 to 403 s each on 32 vCPUs (AMD EPYC).", "first relaxation of a capacitor with the learned potential PET-MAD, 3 runs (90 to 110 atoms): 15 to 25 s each on 8 vCPUs (AMD EPYC, Intel Xeon).", "r²SCAN+rVV10 relaxation of a capacitor in VASP, with steps from PET-MAD, 7 runs (90 to 110 atoms): 785 to 2,093 s each on 32 vCPUs (AMD EPYC, Intel Xeon).", "search for a defect's site with the learned potential PET-MAD (110 atoms): 53 s on 32 vCPUs (AMD EPYC).", "r²SCAN+rVV10 single point of a capacitor in VASP, with Bader charges by critic2, 2 runs (109 to 110 atoms): 379 to 388 s each on 32 vCPUs (Intel Xeon).", "PBEsol, LDA, RPBE single points of a capacitor in VASP, 2 runs (109 to 110 atoms): 363 to 404 s each on 32 vCPUs (AMD EPYC).", "PBEsol single point of a capacitor in VASP, 2 runs (109 to 110 atoms): 301 to 401 s each on 32 vCPUs (AMD EPYC).", "r²SCAN+rVV10 single point of a capacitor with spin in VASP, 2 runs (109 to 110 atoms): 674 to 984 s each on 32 vCPUs (AMD EPYC).", "TASK single point of a capacitor in VASP (110 atoms): 414 s on 32 vCPUs (AMD EPYC).", "r²SCAN+rVV10 band edges and Berry phase of a crystal that repeats the film's middle in VASP (4 atoms): 57 s on 32 vCPUs (AMD EPYC)."]}